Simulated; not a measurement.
{"formula": "MgPt4P6", "space_group": "C2/c", "property": "orbital make-up of the electronic states", "method": {"name": "r²SCAN, with Löwdin's projections of the states", "program": "our DFT code", "known_error": "In our tests on 61 crystals, our DFT code and VASP agreed within 0.05 eV on a centre and 1 point on a share nine times in ten, but another choice of orbitals often changes a share by 10 to 60% of itself, and typically moves a centre by 0.1 eV, or by 0.3 for an early metal's d and 0.7 for a metal's p."}, "notes": ["Our DFT code projects the states on free atoms' orbitals, made orthogonal by Löwdin's method, and our own script averages over energy, so counts and shares are approximate.", "A shell's centre is the mean energy of the middle 80% of its filled states, over all its element's atoms, and its marks are the means around their 10% and 90% points. Its count includes its share of the bonds, so a formally empty shell has one too.", "Energies are from the Fermi level, and states are counted down to −12 eV, or −17 for P 3p. A shell may have gaps between its marks, so its centre is a mean and needn't be a level. Weight in a distant band can pull a mark far out, and the centre too.", "Densities of states are of both spins, and are converged to about 5%, except beside narrow peaks and in dips. Those at the Fermi level are averaged over about 0.1 eV, so beside a steep edge they take in its tail.", "The rest of the states lies in shells that aren't named, such as most elements' outer s, or in no orbital, as between the atoms. Most metals' empty p shells aren't projected on, so their neighbours' counts and shares take in part of that weight.", "These states are calculated without spin–orbit coupling, which would split Pt 5d."], "values": {"filled_shells": {"Pt 5d": {"electrons_per_atom": 8.8, "centre_eV": -3.95, "lower_mark_eV": -6.4, "upper_mark_eV": -2.2}, "P 3p": {"electrons_per_atom": 3.6, "centre_eV": -4.13, "lower_mark_eV": -8.1, "upper_mark_eV": -0.9}}, "states_at_the_fermi_level_per_eV_per_atom": 0.082, "mean_states_per_eV_per_atom_in_ranges_from_the_fermi_level": {"−1.5 to 0 eV": 0.39, "−0.3 to 0 eV": 0.14, "0 to 0.3 eV": 0.095, "0 to 1.5 eV": 0.12}, "shares_at_the_fermi_level_percent": {"P 3p": 55, "Pt 5d": 13, "the rest": 32}, "states_at_the_fermi_level_per_eV_per_atom_of_its_element": {"Pt 5d": 0.029, "P 3p": 0.084}}, "structure": {"cell": {"a": 8.091, "b": 7.957, "c": 11.428, "beta": 90.99}, "sites": [["Mg", "4e", 0, 0.0897, 0.25], ["Pt", "4a", 0, 0, 0], ["Pt", "4b", 0, 0.5, 0], ["Pt", "8f", 0.2204, 0.214, 0.7499], ["P", "8f", 0.1109, 0.4823, 0.6952], ["P", "8f", 0.1375, 0.2463, 0.9476], ["P", "8f", 0.2478, 0.3629, 0.4458]], "relaxed_in": "r²SCAN", "starting_structure": "a guess, made by putting other elements into another crystal's structure, and relaxing or resizing it with learned potentials"}, "ground_state": {"method": "r²SCAN", "program": "our DFT code", "energy_above_hull_meV_per_atom": 35, "magnetic_order": "none"}, "notes_on_the_results": {"notes": ["Within 1.5 eV of the Fermi level the density of states, per eV and atom and averaged over about 0.1 eV, is highest (0.53) at −1.25 eV. Within 1.5 eV of the Fermi level it is lowest (0.069) at +0.05 eV."]}, "run_times": {"this_property": ["Our DFT code, r²SCAN single point with density of states (22 atoms, 108 k-points, 864-point k-mesh for the density of states): 79 s on 16 vCPUs (AMD EPYC)."]}}